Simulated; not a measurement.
{"reaction": "CoCl2 + H → CoCl + HCl", "what": "Abstraction in the gas: H takes Cl from Co.", "about": "One reaction of two uncharged molecules in the gas. The first is a precursor for atomic layer or chemical vapour deposition, a fragment of one or the product of its earlier exchanges, and the other a co-reactant, etchant, by-product or radical that it may meet. Such reactions run where doses overlap, and are only analogues of those on a surface. The reaction was listed by rule, so the same pair may react faster in another way, and its molecules may never have been made. Each is taken as a monomer, though some, such as BH3 and many of Al's, dimerise. Formulas show which atoms are joined, and no multiple bonds.", "method": {"program": "PySCF 2.15.1, in Gaussian basis sets with density fitting. Elements beyond Kr have scalar-relativistic core potentials, and lighter ones no relativity.", "search": "The learned potential OrbMol-v2 searched each molecule's shapes, conformers and spins. It sought the path from random guesses with the bonds half made, and by drawing the free molecules together, and followed each saddle down on both sides. Isomers of one complex are taken to interconvert freely.", "structures": "The lowest few forms of each molecule and the lowest path's saddles were relaxed in ωB97X-D3(BJ), in def2-TZVP with def2-SVP on C and H. So were that path's intermediates, and the reactants' complex and the deepest one where the potential binds them by over 34 kJ/mol, in one whole spin. That functional also gave the harmonic vibrations (by finite differences), the dipoles, the Mayer bond orders and the Hirshfeld charges, whose free atoms are spherical, spin-restricted Hartree–Fock ones.", "energies": "Single points on those structures in def2-TZVPD, with no counterpoise correction. ωB97M-V is the main method, and each molecule has the spin that is lowest in it. Open shells are unrestricted, and so is a singlet saddle, pair's complex or molecule with a partly filled d shell, where ωB97X-D3(BJ) finds that lower. Those states were tested for stability only in that functional, from which the others start. The d⁰ molecules of Cr, Ru and Os were tested too, unless a doubt says otherwise, but are taken as open shells only where all four functionals prefer that by 8 kJ/mol or more, since exact exchange favours it. Other singlet molecules are restricted and untested. r²SCAN has no exact exchange, and usually puts barriers too low. Spin–orbit coupling is left out, but for the levels of free O, OH and halogen atoms, which are from separate first-order PBE0 runs in our DFT code.", "CCSD(T)": "On restricted Hartree–Fock orbitals with a frozen core, in def2-TZVPP, plus MP2's change on going to def2-QZVPP. It isn't extrapolated to a complete basis. Transition metals' outer s and p shells, and the d shells of Ga to Br and In to I, are correlated in these valence bases with no counterpoise correction, which overbinds their saddles and complexes (by up to 26 kJ/mol, or 39%, in a few tests in MP2).", "thermal_terms": "Ideal gases at 1 bar, of rigid rotors with unscaled harmonic vibrations, each in one conformer. The entropy of modes under about 100 cm⁻¹ is damped by Grimme's formula. All the methods share these terms.", "rates": "Transition-state theory from the free reactants over each saddle, with Eckart's tunnelling. That is in series with their meeting, as hard spheres 5 Å across, and with the products' parting, by detailed balance with such a meeting (or for a single product, with its falling apart at kT/h). They're forward rates, in the limit of high pressure, with any complex in a steady state. An error of 10 kJ/mol changes one eightfold at 300 °C. The shared entropies' error can be tenfold too, and isn't in the spread."}, "known_errors": ["Against measurements on small molecules, ωB97M-V missed three of our five marks. Its reaction enthalpies are off by 7 kJ/mol on average (8%) in 27 cases with no transition metal, which passed, and by 20 (24%) in 14 with one, which missed. Its 16 rates of abstraction are off threefold on average, which passed. Its 12 other rates are off twentyfold, and their changes between like cases by 106%, which missed. The worst are its only two of transition metals: Ti(NMe2)4 with NH3 is ten million times too slow, for no known reason, and Fe(CO)4 with H2, which changes spin, 20,000 times too fast. Its 20 activation energies are off by 7 kJ/mol (42%), which missed. In that order CCSD(T), which lacks that Ti case, is off by 6%, 16%, elevenfold, eightfold and 21%. Four more cases have no calculated rate. Nearly all the rates are of silanes and germanes, and none is of Mo, W, Ru, Rh or Ir, nor of an exchange between centres, a silylation, an addition to an oxo or a transfer of O.", "In 47 random cases with a rate, most of them small, a separate search from other random starts gave one over ten times higher in 1 (2%), by 300,000 times, and over ten times lower in 2.", "DFT refines only the potential's lowest saddle for a stage, unless that fails. "], "molecules": {"CoCl2": {"spin": "quartet", "reacting_bonds": ["Co–Cl 2.09 Å, order 1.13"], "charges_e": ["Co +0.44"], "dipole_D": 0.0, "symmetry_number": 2}, "H": {"spin": "doublet", "dipole_D": 0.0, "symmetry_number": 1}, "CoCl": {"spin": "triplet", "charges_e": ["Co +0.31"], "dipole_D": 5.57, "symmetry_number": 1}, "HCl": {"spin": "singlet", "reacting_bonds": ["H–Cl 1.28 Å, order 0.99"], "dipole_D": 1.26, "symmetry_number": 1}}, "reaction_enthalpy_at_298_K_kJ_mol": {"ωB97M-V": -39.9, "PW6B95-D3(BJ)": -33.9, "PBE0-D3(BJ)": -22.1, "r²SCAN-D4": -15.7, "CCSD(T)": -13.6, "range": "26.3 kJ/mol, 105% of their mean size", "signs": "agree"}, "of_which_zero_point_kJ_mol": 14.2, "reaction_entropy_at_298_K_J_mol_K": 30.6, "ωB97M-V_reaction_free_energy_at_1_bar_kJ_mol": {"100 °C": -51.7, "200 °C": -55.1, "300 °C": -58.3, "400 °C": -61.3}, "paths": [{"whole_spin": "triplet", "tries": 264, "path": "The lowest found. A lower one may exist.", "stages": [{"saddle_between": "the reactants' complex and the products' complex, by descents in DFT", "imaginary_mode_cm-1": "490i", "enthalpy_over_the_free_reactants_at_298_K_kJ_mol": {"ωB97M-V": -101.3, "PW6B95-D3(BJ)": -105.8, "PBE0-D3(BJ)": -105.6, "r²SCAN-D4": -141.0, "CCSD(T)": -119.3, "range": "39.7 kJ/mol, 35% of their mean size", "signs": "agree"}, "of_which_zero_point_kJ_mol": 10.5, "entropy_at_298_K_J_mol_K": -90.3, "parting": ["Co–Cl 2.13 Å, order 0.86"], "forming": ["H–Cl 1.73 Å, order 0.32"], "other_bonds_between_the_two": ["Co–H 1.52 Å, order 0.63"], "charge_on_the_first_reactants_atoms_e": -0.08, "spin_on_them": 2.1, "structure_Å": "Co 0.00 0.00 0.00; Cl -0.95 -1.02 1.56; Cl 1.10 0.89 -1.59; H 1.22 -0.58 -0.68"}], "lowest_complexes_found": [{"what": "the reactants' complex", "enthalpy_over_the_free_reactants_at_298_K_kJ_mol": {"ωB97M-V": -109.1, "PW6B95-D3(BJ)": -116.1, "PBE0-D3(BJ)": -114.1, "r²SCAN-D4": -155.5, "range": "46.4 kJ/mol, 38% of their mean size", "signs": "agree"}, "entropy_at_298_K_J_mol_K": -93.3, "parting": ["Co–Cl 2.08 Å, order 1.06"], "forming": ["H–Cl 2.56 Å, order 0.06"], "other_bonds_between_the_two": ["Co–H 1.45 Å, order 0.84"], "charge_on_the_first_reactants_atoms_e": -0.05, "spin_on_them": 2.14}]}], "rates": {"°C": [100, 200, 300, 400], "log10_rate_constant_cm3_per_molecule_and_s": {"ωB97M-V": [-8.7, -8.6, -8.6, -8.5], "PW6B95-D3(BJ)": [-8.7, -8.6, -8.6, -8.5], "PBE0-D3(BJ)": [-8.7, -8.6, -8.6, -8.5], "r²SCAN-D4": [-8.7, -8.6, -8.6, -8.5], "CCSD(T)": [-8.7, -8.6, -8.6, -8.5], "range": [0.0, 0.0, 0.0, 0.0]}, "ωB97M-V_log10_chance_per_collision": [0.0, 0.0, 0.0, 0.0], "ωB97M-V_limited_at_300_°C_by": "the reactants' meeting, so this is only a ceiling, and the need to line up can make the real rate far lower", "ωB97M-V_tunnelling_factor_at_the_highest_saddle": [1.0, 1.0, 1.0, 1.0]}, "doubts": ["Some of these results are doubtful; see the notes after them."], "notes_on_the_results": {"doubts": ["CCSD(T) is unsure for CoCl, whose T1 diagnostic is 0.055.", "Its highest saddle lies below the free reactants in electronic energy, where transition-state theory overstates the rate. No barrier was sought on the way into the complex before it."]}, "run_times": ["search over shapes, conformers and spins, with the learned potential OrbMol-v2, 3 runs (2 to 3 atoms): 10 s each on 4 vCPUs (AMD EPYC, Intel Xeon).", "ωB97X-D3(BJ) relaxations and vibrations, and single points in four functionals, in PySCF, 2 runs (2 to 3 atoms): 68 to 1,022 s each on 16 vCPUs (AMD EPYC).", "ωB97X-D3(BJ) relaxations and vibrations, and single points in four functionals, in PySCF, 2 runs (1 to 2 atoms): 3 to 8 s each on 4 vCPUs (AMD EPYC).", "search for a reaction's path, with the learned potential OrbMol-v2, 2 runs (4 atoms): 69 to 92 s each on 16 vCPUs (AMD EPYC).", "ωB97X-D3(BJ) saddle search and vibrations, and single points in four functionals, in PySCF (4 atoms): 1,111 s on 4 vCPUs (Intel Xeon).", "ωB97X-D3(BJ) relaxation of a complex, its vibrations, and single points in four functionals, in PySCF (4 atoms): 410 s on 4 vCPUs (Intel Xeon).", "CCSD(T) in a triple-zeta basis, and MP2 in that and a quadruple-zeta one, in PySCF, 2 runs (3 to 4 atoms): 379 to 677 s each on 8 vCPUs (AMD EPYC).", "CCSD(T) in a triple-zeta basis, and MP2 in that and a quadruple-zeta one, in PySCF, 3 runs (1 to 2 atoms): 2 to 326 s each on 4 vCPUs (AMD EPYC)."]}